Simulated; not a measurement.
{"formula": "Y2MnN3", "space_group": "Immm", "property": "effective masses", "method": {"name": "r²SCAN without spin–orbit coupling or phonons, as the bare bands' conductivity masses, averaged over each edge's carriers at 300 K", "program": "The DFT code and BoltzTraP2 26.3.1", "known_error": "We have no test on magnets, whose masses depend strongly on the functional."}, "notes": ["A carrier's mass is the harmonic mean over directions.", "The distance to the next band is the least at one k-point, among the states within 0.1 eV of the edge.", "The masses are averaged over magnetic domains.", "The moments are held in their order, which a real crystal may have lost at 300 K. Another order, even of nearly the same energy, can halve or double a heavy mass.", "The remaining notes are on the crystal's structure and ground state.", "r²SCAN can choose the wrong magnetic order, or give one to a crystal that really has none."], "caution": "Some of these results are doubtful; see the notes after them.", "structure": {"cell": {"a": 3.322, "b": 3.743, "c": 12.404}, "sites": [["Y", "4i", 0, 0, 0.3484], ["Mn", "2a", 0, 0, 0], ["N", "2d", 0.5, 0, 0.5], ["N", "4i", 0, 0, 0.1618]], "relaxed_in": "r²SCAN", "starting_structure": "a guess, made by putting other elements into another crystal's structure, and relaxing or resizing it with learned potentials"}, "values": {"electron_mass_mₑ": 0.85, "electron_masses_by_direction_mₑ": {"along a": 0.66, "along c": 0.73, "along b": 1.6}, "electron_density_of_states_mass_mₑ": 2.3, "effective_density_of_conduction_states_at_300_K_per_cm3": 8.5e+19, "distance_to_the_next_conduction_band_of_its_spin_eV": 1.37, "hole_mass_mₑ": 0.82, "hole_masses_by_direction_mₑ": {"along b": 0.76, "along a": 0.83, "along c": 0.88}, "hole_density_of_states_mass_mₑ": 0.84, "effective_density_of_valence_states_at_300_K_per_cm3": 1.9e+19, "distance_to_the_next_valence_band_of_its_spin_eV": 0.03}, "ground_state": {"method": "r²SCAN", "program": "dft", "energy_above_hull_meV_per_atom": 28, "magnetic_order": "antiferromagnetic"}, "notes_on_the_results": {"notes": ["The gap of these bands, 0.18 eV, is well under HSE06's, 1.12, but HSE06 can overstate the gaps of such compounds, so either may be the nearer.", "The real crystal may be a metal, without these band edges.", "The magnetic cell is twice as large as the crystal's primitive cell. That folds the bands, so the next band can be the same one, brought from another wavevector.", "The remaining notes are on the crystal's structure and ground state.", "Calculated moments can open a gap as narrow as this crystal's in one that is really a metal, as r²SCAN's do in TaSe₂, though a real gap may also be wider."]}, "run_times": {"this_property": ["r²SCAN single point with band energies, 5 runs (12 atoms, 256 k-points, spin-polarised): from 14 s (bands at 109 k-points) to 23 s (bands at 320 k-points) on 16 vCPUs (AMD EPYC), summing to 96 s.", "BoltzTraP2, band interpolation and Boltzmann transport (12 atoms, 8 bands, 615 irreducible k-points): 9 s on 4 vCPUs (Intel Xeon).", "Together these used 26 vCPU-minutes."]}}